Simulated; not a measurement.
{"material": "P6/mmm VB₂(10-11) on Fddd RuAl₂(001)", "family": "metals on semiconductors and insulators", "design": {"substrate": "RuAl2", "film": "VB2", "fit": 1}, "method": "One abrupt interface between two stoichiometric slabs in vacuum, at 0 K, with the film strained to the substrate. Indices are on the axes of each space group's standard setting. Each crystal was relaxed beforehand in r²SCAN+rVV10 in VASP. The learned potential PET-MAD ranked its faces and endings, and with D3 chose the arrangement, and but for magnetic metals and some other magnets set the film's thinning and inner displacements and each slab's far face, which DFT holds as they are. r²SCAN+rVV10 in our DFT code (PAW, 480 eV, dipole correction) relaxed up to 6 Å on each side of the interface, and the same atoms of each slab alone, for up to three pairs of endings. The values are those of the pair with the highest work of separation less the cost of its two cuts, which is the potential's less what the bare slabs gain in DFT. Band edges are those of the unstrained bulk crystals in HSE06, plus any spin–orbit shift from r²SCAN in VASP, lined up by the atoms' potentials in each slab's middle, and followed to the interface along any field there.", "check_against_measurements": {"summary": "The barriers were compared with published measurements on 249 pairs, whatever face was measured and with a pair's two barriers related by its measured gap, and were 0.45 eV off for electrons and 0.53 for holes (root mean square), with the largest misses on wide gaps. Their differences between two substrates under one metal beat predicting none, though for electrons only narrowly without the gaps of over 5 eV, but those between two metals on one substrate didn't: they were 0.44 eV off against 0.38, though 70% of those measured at 0.2 eV or more had the right sign. The works were compared with those of 62 pairs, mostly from liquid drops on ceramics or glass and then raised by 28% (the median by which the solid metals' calculated surface energies exceed their liquids' measured surface tensions), and were 0.76 J/m² too high on average, most of all on nitrides, SiC and diamond, and their differences were worse than predicting none (1.04 against 0.54 J/m²). The dipole is unchecked. Where two metals' barriers were calculated to differ by 0.65 eV or more, the measured difference was typically a third of that, so a ranking of metals is the calculation's, and may not hold in real contacts. The 25 electron barriers that were calculated at 0.6 eV or less, with 1.5 eV or more for holes, were 0.5 eV too low on average. About a fifth of the library was added after this comparison: most of its magnets, ordered alloys and semimetals, every crystal of over 24 atoms, and those with Pr, Nd or a noble gas. Eleven electron barriers with those metals, seven of them Cr's, were then 0.77 eV off, or 0.43 without Cr on BN, which was 2.2 eV too low. Three more were stopped unfinished.", "properties": {"electron barrier": {"bar": "missed, with an error in a change of substrate of 0.63 eV, against a bar of 0.40 and 1.31 for predicting no change", "least_change_taken_as_resolved": "0.65 eV"}, "hole barrier": {"bar": "missed, with an error in a change of substrate of 0.80 eV, against a bar of 0.40 and 1.71 for predicting no change", "least_change_taken_as_resolved": "0.8 eV"}}, "failed": {"a barrier's change between two metals on one substrate": "an error of 0.44 eV, against a bar of 0.40 and 0.38 for predicting no change", "work of separation": "an error in a change of 1.04 J/m², against a bar of 0.45 and 0.54 for predicting no change"}}, "known_limit": "Against measurements of liquid metals on crystals with a gap, this method's works of separation did worse than predicting no change. They are those of ideal, clean faces, and can be many times the measured ones, above all on diamond, SiC and nitrides.", "warnings": ["Nothing tests how far the two crystals would react in time, or whether this interface could be grown. Other faces, endings or oxygen contents can give very different values."], "caution": "Some of these results are doubtful; see the notes after them.", "substrate": {"formula": "RuAl2", "space_group": "Fddd", "lattice_lengths_A": [4.699, 7.963, 8.772], "face": "(001)", "cells_in_the_ending": 1, "outer_planes_before_relaxing": "RuAl₂, RuAl₂ at 2.2 Å", "on_the_relaxed_bare_face": "each element's outermost atom lies at a depth of 0.0 Å for Al and 0.1 Å for Ru", "hse06_gap_eV": 0.59, "r2scan_rvv10_gap_without_spin_orbit_coupling_eV": 0.18, "spin_orbit_coupling_included": true, "bare_ionisation_energy_eV": 4.4, "bare_electron_affinity_eV": 3.8}, "film": {"formula": "VB2", "space_group": "P6/mmm", "lattice_lengths_A": [2.986, 2.986, 3.008], "face": "(10-11)", "cells_in_the_ending": 1, "outer_planes_before_relaxing": "B, V at 0.3 Å, B at 0.7 Å, B at 2.0 Å", "on_the_relaxed_bare_face": "each element's outermost atom lies at a depth of 0.0 Å for B and 0.4 Å for V", "note": "The lattice lengths are the unstrained crystal's, and the bare levels the strained film's.", "bare_work_function_eV": 4.71}, "fit": "6 cells of VB₂(10-11) on 4 of RuAl₂(001), with [10-1-2] along [3-10], in 74.8 Å² and 240 atoms; the film is strained by +3.8% and +1.5% in the plane and −0.7% along its normal", "values": {"electron_barrier_eV": 0.52, "hole_barrier_eV": 0.07, "work_of_separation_J_per_m2": 3.25, "shortest_distance_across_A": 2.1, "interface_dipole_eV": 0.39}, "standard_errors": {}, "definitions": {"electron_barrier_eV": "The substrate's conduction edge less the Fermi level.", "hole_barrier_eV": "The Fermi level less the substrate's valence edge.", "work_of_separation_J_per_m2": "The energy to part the interface into two relaxed slabs, with the film still strained.", "shortest_distance_across_A": "The shortest distance between an atom of the substrate and one of the film.", "interface_dipole_eV": "How far joining raises the film's levels against the substrate's, from where a common vacuum level puts them."}, "search": ["the learned potential PET-MAD, with D3's dispersion, relaxed 32 placings, and has a work of separation of 3.44 J/m² for this one", "RuAl₂ ends, before relaxing and in one cell of its face, in RuAl₂, RuAl₂ at 2.2 Å", "VB₂ ends, before relaxing and in one cell of its face, in B, V at 0.3 Å, B at 0.7 Å, B at 2.0 Å"], "other_endings": [], "bonding": "shortest distance across 2.10 Å (B–Ru, the film's atom first); contacts within 1.17 times their covalent radii and 0.7 Å of both atoms' shortest: B–Ru 13.4 per nm² at 2.10–2.69 Å, B–Al 5.3 per nm² at 2.23–2.36 Å, V–Al 13.4 per nm² at 2.53–2.93 Å", "structure": {"cell_A": [[-0.154, 8.094, 0.0], [-9.246, 0.0, 0.0], [0.0, 0.0, 48.0]], "symbols": "Ru Al Al Ru Al Al Ru Al Al Ru Al Al Ru Al Al Ru Al Al Ru Al Al Ru Al Al Ru Al Al Ru Al Al Ru Al Al Ru Al Al Ru Al Al Ru Al Al Ru Al Al Ru Al Al Ru Al Al Ru Al Al Ru Al Al Ru Al Al Ru Al Al Ru Al Al Ru Al Al Ru Al Al Ru Al Al Ru Al Al Ru Al Al Ru Al Al Ru Al Al Ru Al Al Ru Al Al Ru Al Al Ru Al Al Ru Al Al Ru Al Al Ru Al Al Ru Al Al Ru Al Al Ru Al Al Ru Al Al Ru Al Al Ru Al Al Ru Al Al Ru Al Al B V B B V B B V B B V B B V B B V B B V B B V B B V B B V B B V B B V B B V B B V B B V B B V B B V B B V B B V B B V B B V B B V B B V B B V B B V B B V B B V B B V B B V B B V B B V B B V B B V B B V B B V B B V B", "substrate_atoms": 132, "positions_from_the_learned_potential_A": [[-5.89, 6.07, 7.13], [-3.53, 4.7, 6.93], [-3.65, 7.43, 6.92], [-7.01, 4.04, 9.27], [-4.75, 5.37, 9.19], [-2.42, 6.77, 9.19], [-4.7, 4.04, 11.43], [-4.72, 6.76, 11.4], [-2.45, 5.38, 11.4], [-3.58, 6.07, 13.59], [-1.33, 7.4, 13.59], [-5.84, 4.74, 13.59], [-5.89, 6.07, 15.78], [-3.53, 4.74, 15.78], [-3.64, 7.4, 15.78], [-7.01, 4.05, 17.98], [-4.75, 5.38, 17.98], [-2.41, 6.76, 17.98], [-4.7, 4.05, 20.17], [-4.72, 6.76, 20.17], [-2.44, 5.38, 20.17], [-3.58, 6.07, 22.36], [-1.33, 7.4, 22.36], [-5.84, 4.74, 22.36], [-5.9, 6.07, 24.55], [-3.53, 4.74, 24.54], [-3.64, 7.4, 24.53], [-7.03, 4.01, 26.74], [-4.75, 5.42, 26.72], [-2.4, 6.79, 26.7], [-4.69, 4.05, 28.8], [-4.87, 6.76, 29.01], [-2.37, 5.45, 28.89], [-3.51, 2.02, 7.13], [-1.14, 0.65, 6.93], [-1.26, 3.39, 6.92], [-4.78, 8.09, 9.27], [-2.36, 1.32, 9.19], [-9.28, 2.72, 9.19], [-2.47, 8.09, 11.43], [-2.33, 2.71, 11.4], [-0.06, 1.33, 11.4], [-1.19, 2.02, 13.59], [-8.18, 3.36, 13.59], [-3.45, 0.69, 13.59], [-3.51, 2.02, 15.78], [-1.14, 0.69, 15.78], [-1.25, 3.36, 15.78], [-4.62, -0.0, 17.98], [-2.37, 1.33, 17.98], [-9.27, 2.72, 17.98], [-2.31, -0.0, 20.17], [-2.33, 2.72, 20.17], [-0.05, 1.33, 20.17], [-1.19, 2.02, 22.36], [-8.18, 3.36, 22.36], [-3.45, 0.69, 22.36], [-3.5, 2.02, 24.55], [-1.15, 0.7, 24.54], [-1.26, 3.36, 24.53], [-4.75, 8.07, 26.74], [-2.36, 1.33, 26.76], [-9.29, 2.74, 26.7], [-2.39, 8.05, 29.04], [-2.49, 2.82, 28.9], [-0.07, 1.4, 28.88], [-1.27, 6.07, 7.13], [-8.15, 4.7, 6.93], [-8.27, 7.43, 6.92], [-2.39, 4.04, 9.27], [-0.13, 5.37, 9.19], [-7.05, 6.77, 9.19], [-0.08, 4.04, 11.43], [-9.34, 6.76, 11.4], [-7.07, 5.38, 11.4], [-8.21, 6.07, 13.59], [-5.95, 7.4, 13.59], [-1.22, 4.74, 13.59], [-1.27, 6.07, 15.78], [-8.15, 4.74, 15.78], [-8.26, 7.4, 15.78], [-2.39, 4.05, 17.98], [-0.13, 5.38, 17.98], [-7.03, 6.76, 17.98], [-0.08, 4.05, 20.17], [-9.35, 6.76, 20.17], [-7.07, 5.38, 20.17], [-8.21, 6.07, 22.36], [-5.95, 7.4, 22.36], [-1.22, 4.74, 22.36], [-1.27, 6.07, 24.55], [-8.16, 4.74, 24.55], [-8.27, 7.41, 24.53], [-2.36, 4.06, 26.74], [-0.15, 5.38, 26.76], [-7.04, 6.75, 26.69], [-0.17, 4.0, 29.06], [-9.27, 6.87, 28.91], [-7.11, 5.32, 28.85], [-8.13, 2.02, 7.13], [-5.76, 0.65, 6.93], [-5.88, 3.39, 6.92], [-0.16, 8.09, 9.27], [-6.99, 1.32, 9.19], [-4.66, 2.72, 9.19], [-7.09, 8.09, 11.43], [-6.96, 2.71, 11.4], [-4.68, 1.33, 11.4], [-5.82, 2.02, 13.59], [-3.56, 3.36, 13.59], [-8.07, 0.69, 13.59], [-8.13, 2.02, 15.78], [-5.76, 0.69, 15.78], [-5.87, 3.36, 15.78], [0.0, 0.0, 17.98], [-6.99, 1.33, 17.98], [-4.65, 2.72, 17.98], [-7.09, 8.09, 20.17], [-6.96, 2.72, 20.17], [-4.68, 1.33, 20.17], [-5.82, 2.02, 22.36], [-3.56, 3.36, 22.36], [-8.07, 0.69, 22.36], [-8.13, 2.03, 24.55], [-5.77, 0.69, 24.55], [-5.88, 3.36, 24.54], [-0.02, 0.01, 26.74], [-7.01, 1.37, 26.73], [-4.63, 2.7, 26.69], [-7.09, 8.09, 28.81], [-6.86, 2.72, 29.02], [-4.6, 1.26, 28.86], [-0.53, 7.33, 41.08], [-0.42, 1.62, 40.68], [-2.08, 7.96, 40.68], [-1.95, 0.96, 39.2], [-0.52, 7.32, 38.82], [-0.41, 1.53, 38.54], [-2.05, 6.72, 37.23], [-1.94, 0.92, 36.92], [-0.52, 7.27, 36.59], [-0.39, 0.33, 35.29], [-2.05, 6.68, 34.98], [-1.93, 0.88, 34.65], [-0.5, 6.09, 33.37], [-0.4, 0.29, 33.04], [-2.06, 6.64, 32.71], [-2.12, 7.81, 31.38], [-0.53, 6.03, 31.23], [-0.45, 0.24, 30.74], [-3.62, 7.33, 41.08], [-3.5, 1.62, 40.68], [-5.16, 7.96, 40.68], [-5.03, 0.96, 39.2], [-3.61, 7.32, 38.82], [-3.5, 1.53, 38.54], [-5.14, 6.72, 37.23], [-5.02, 0.92, 36.92], [-3.6, 7.27, 36.59], [-3.47, 0.33, 35.29], [-5.13, 6.68, 34.99], [-5.02, 0.89, 34.66], [-3.58, 6.07, 33.36], [-3.46, 0.3, 33.04], [-5.11, 6.65, 32.74], [-5.13, 7.77, 31.4], [-3.58, 6.0, 31.16], [-3.53, 0.33, 30.75], [-2.0, 3.28, 41.08], [-2.03, 5.67, 40.68], [-3.54, 3.92, 40.68], [-3.56, 5.01, 39.2], [-1.99, 3.27, 38.82], [-2.03, 5.58, 38.54], [-3.52, 2.67, 37.23], [-3.56, 4.96, 36.92], [-1.98, 3.22, 36.59], [-2.01, 4.38, 35.29], [-3.51, 2.63, 34.98], [-3.55, 4.93, 34.66], [-1.96, 2.04, 33.36], [-1.99, 4.33, 33.05], [-3.5, 2.61, 32.7], [-3.51, 3.7, 31.21], [-1.91, 1.99, 31.22], [-1.92, 4.29, 30.74], [-6.7, 7.33, 41.08], [-6.58, 1.62, 40.68], [-8.24, 7.96, 40.68], [-8.11, 0.96, 39.2], [-6.69, 7.32, 38.82], [-6.58, 1.53, 38.54], [-8.22, 6.72, 37.23], [-8.1, 0.92, 36.92], [-6.68, 7.27, 36.59], [-6.55, 0.33, 35.29], [-8.22, 6.68, 34.98], [-8.1, 0.88, 34.66], [-6.67, 6.1, 33.38], [-6.54, 0.3, 33.06], [-8.22, 6.66, 32.69], [-8.25, 7.74, 31.2], [-6.64, 6.09, 31.23], [-6.5, 0.28, 30.85], [-5.08, 3.28, 41.08], [-5.12, 5.67, 40.68], [-6.63, 3.92, 40.68], [-6.65, 5.01, 39.2], [-5.07, 3.27, 38.82], [-5.11, 5.58, 38.54], [-6.6, 2.67, 37.23], [-6.64, 4.96, 36.92], [-5.07, 3.22, 36.59], [-5.09, 4.38, 35.29], [-6.6, 2.63, 34.99], [-6.64, 4.94, 34.66], [-5.03, 2.05, 33.38], [-5.09, 4.35, 33.06], [-6.6, 2.6, 32.74], [-6.63, 3.72, 31.4], [-5.06, 2.05, 31.23], [-5.12, 4.32, 30.85], [-8.16, 3.28, 41.08], [-8.2, 5.67, 40.68], [-0.46, 3.92, 40.68], [-0.48, 5.01, 39.2], [-8.15, 3.27, 38.82], [-8.2, 5.58, 38.54], [-0.44, 2.67, 37.23], [-0.48, 4.96, 36.92], [-8.15, 3.22, 36.59], [-8.17, 4.38, 35.29], [-0.43, 2.63, 34.98], [-0.48, 4.93, 34.65], [-8.12, 2.02, 33.36], [-8.16, 4.34, 33.04], [-0.41, 2.6, 32.71], [-0.39, 3.76, 31.38], [-8.11, 1.95, 31.16], [-8.09, 4.37, 30.74]], "relaxed_positions_A": [[-5.89, 6.07, 7.13], [-3.53, 4.7, 6.93], [-3.65, 7.43, 6.92], [-7.01, 4.04, 9.27], [-4.75, 5.37, 9.19], [-2.42, 6.77, 9.19], [-4.7, 4.04, 11.43], [-4.72, 6.76, 11.4], [-2.45, 5.38, 11.4], [-3.58, 6.07, 13.59], [-1.33, 7.4, 13.59], [-5.84, 4.74, 13.59], [-5.89, 6.07, 15.78], [-3.53, 4.74, 15.78], [-3.64, 7.4, 15.78], [-7.01, 4.05, 17.98], [-4.75, 5.38, 17.98], [-2.41, 6.76, 17.98], [-4.7, 4.05, 20.17], [-4.72, 6.76, 20.17], [-2.44, 5.38, 20.17], [-3.58, 6.07, 22.36], [-1.33, 7.4, 22.36], [-5.84, 4.74, 22.36], [-5.9, 6.07, 24.56], [-3.53, 4.74, 24.55], [-3.64, 7.4, 24.54], [-7.03, 4.01, 26.76], [-4.75, 5.39, 26.75], [-2.41, 6.78, 26.72], [-4.66, 4.02, 28.85], [-4.86, 6.72, 29.05], [-2.37, 5.45, 28.92], [-3.51, 2.02, 7.13], [-1.14, 0.65, 6.93], [-1.26, 3.39, 6.92], [-4.78, 8.09, 9.27], [-2.36, 1.32, 9.19], [-9.28, 2.72, 9.19], [-2.47, 8.09, 11.43], [-2.33, 2.71, 11.4], [-0.06, 1.33, 11.4], [-1.19, 2.02, 13.59], [-8.18, 3.36, 13.59], [-3.45, 0.69, 13.59], [-3.51, 2.02, 15.78], [-1.14, 0.69, 15.78], [-1.25, 3.36, 15.78], [-4.62, 0.0, 17.98], [-2.37, 1.33, 17.98], [-9.27, 2.72, 17.98], [-2.31, 0.0, 20.17], [-2.33, 2.72, 20.17], [-0.05, 1.33, 20.17], [-1.19, 2.02, 22.36], [-8.18, 3.36, 22.36], [-3.45, 0.69, 22.36], [-3.5, 2.02, 24.56], [-1.15, 0.7, 24.55], [-1.25, 3.36, 24.53], [-4.75, 8.06, 26.76], [-2.35, 1.32, 26.77], [-9.29, 2.74, 26.72], [-2.38, 8.05, 29.07], [-2.47, 2.81, 28.94], [-0.09, 1.41, 28.92], [-1.27, 6.07, 7.13], [-8.15, 4.7, 6.93], [-8.27, 7.43, 6.92], [-2.39, 4.04, 9.27], [-0.13, 5.37, 9.19], [-7.05, 6.77, 9.19], [-0.08, 4.04, 11.43], [-9.34, 6.76, 11.4], [-7.07, 5.38, 11.4], [-8.21, 6.07, 13.59], [-5.95, 7.4, 13.59], [-1.22, 4.74, 13.59], [-1.27, 6.07, 15.78], [-8.15, 4.74, 15.78], [-8.26, 7.4, 15.78], [-2.39, 4.05, 17.98], [-0.13, 5.38, 17.98], [-7.03, 6.76, 17.98], [-0.08, 4.05, 20.17], [-9.35, 6.76, 20.17], [-7.07, 5.38, 20.17], [-8.21, 6.07, 22.36], [-5.95, 7.4, 22.36], [-1.22, 4.74, 22.36], [-1.27, 6.07, 24.56], [-8.16, 4.74, 24.56], [-8.27, 7.41, 24.54], [-2.37, 4.06, 26.74], [-0.14, 5.37, 26.77], [-7.04, 6.74, 26.71], [-0.18, 4.0, 29.08], [-9.28, 6.86, 28.94], [-7.12, 5.3, 28.89], [-8.13, 2.02, 7.13], [-5.76, 0.65, 6.93], [-5.88, 3.39, 6.92], [-0.16, 8.09, 9.27], [-6.99, 1.32, 9.19], [-4.66, 2.72, 9.19], [-7.09, 8.09, 11.43], [-6.96, 2.71, 11.4], [-4.68, 1.33, 11.4], [-5.82, 2.02, 13.59], [-3.56, 3.36, 13.59], [-8.07, 0.69, 13.59], [-8.13, 2.02, 15.78], [-5.76, 0.69, 15.78], [-5.87, 3.36, 15.78], [0.0, 0.0, 17.98], [-6.99, 1.33, 17.98], [-4.65, 2.72, 17.98], [-7.09, 8.09, 20.17], [-6.96, 2.72, 20.17], [-4.68, 1.33, 20.17], [-5.82, 2.02, 22.36], [-3.56, 3.36, 22.36], [-8.07, 0.69, 22.36], [-8.13, 2.02, 24.56], [-5.76, 0.69, 24.56], [-5.88, 3.35, 24.54], [-0.02, 0.01, 26.75], [-7.0, 1.35, 26.75], [-4.64, 2.69, 26.71], [-7.11, 8.07, 28.85], [-6.86, 2.68, 29.05], [-4.6, 1.24, 28.9], [-0.54, 7.33, 41.14], [-0.42, 1.63, 40.75], [-2.09, 7.97, 40.74], [-1.95, 0.97, 39.26], [-0.53, 7.32, 38.89], [-0.42, 1.53, 38.6], [-2.06, 6.72, 37.3], [-1.95, 0.92, 36.98], [-0.53, 7.28, 36.66], [-0.4, 0.33, 35.36], [-2.06, 6.68, 35.05], [-1.94, 0.89, 34.71], [-0.5, 6.11, 33.41], [-0.4, 0.3, 33.09], [-2.06, 6.65, 32.76], [-2.12, 7.82, 31.43], [-0.55, 6.04, 31.27], [-0.45, 0.26, 30.8], [-3.62, 7.33, 41.14], [-3.51, 1.63, 40.75], [-5.17, 7.97, 40.74], [-5.04, 0.97, 39.26], [-3.61, 7.32, 38.89], [-3.5, 1.53, 38.6], [-5.14, 6.72, 37.3], [-5.03, 0.92, 36.98], [-3.61, 7.28, 36.66], [-3.48, 0.33, 35.36], [-5.13, 6.69, 35.06], [-5.02, 0.9, 34.71], [-3.58, 6.08, 33.41], [-3.47, 0.31, 33.08], [-5.12, 6.66, 32.79], [-5.14, 7.81, 31.46], [-3.58, 6.01, 31.21], [-3.51, 0.35, 30.8], [-2.01, 3.29, 41.14], [-2.04, 5.68, 40.75], [-3.55, 3.92, 40.74], [-3.57, 5.02, 39.26], [-2.0, 3.28, 38.89], [-2.04, 5.58, 38.6], [-3.53, 2.68, 37.3], [-3.57, 4.97, 36.98], [-1.99, 3.23, 36.66], [-2.01, 4.38, 35.36], [-3.51, 2.64, 35.04], [-3.56, 4.94, 34.71], [-1.96, 2.06, 33.41], [-1.99, 4.35, 33.09], [-3.49, 2.62, 32.73], [-3.51, 3.71, 31.25], [-1.9, 2.0, 31.26], [-1.93, 4.3, 30.8], [-6.71, 7.33, 41.14], [-6.59, 1.63, 40.75], [-8.25, 7.97, 40.74], [-8.12, 0.97, 39.26], [-6.7, 7.32, 38.89], [-6.58, 1.53, 38.6], [-8.23, 6.72, 37.3], [-8.11, 0.92, 36.98], [-6.69, 7.28, 36.66], [-6.56, 0.33, 35.36], [-8.23, 6.69, 35.04], [-8.11, 0.89, 34.71], [-6.68, 6.12, 33.43], [-6.53, 0.33, 33.11], [-8.23, 6.67, 32.73], [-8.25, 7.75, 31.23], [-6.64, 6.1, 31.28], [-6.51, 0.31, 30.88], [-5.09, 3.29, 41.14], [-5.12, 5.68, 40.75], [-6.63, 3.92, 40.74], [-6.65, 5.02, 39.26], [-5.08, 3.28, 38.89], [-5.12, 5.58, 38.6], [-6.61, 2.68, 37.3], [-6.65, 4.97, 36.98], [-5.07, 3.23, 36.66], [-5.1, 4.38, 35.36], [-6.61, 2.64, 35.05], [-6.65, 4.95, 34.72], [-5.03, 2.07, 33.43], [-5.11, 4.37, 33.11], [-6.6, 2.61, 32.78], [-6.63, 3.76, 31.45], [-5.05, 2.06, 31.28], [-5.12, 4.36, 30.87], [-8.17, 3.29, 41.14], [-8.21, 5.68, 40.75], [-0.47, 3.92, 40.74], [-0.49, 5.02, 39.26], [-8.16, 3.28, 38.89], [-8.2, 5.58, 38.6], [-0.44, 2.68, 37.3], [-0.48, 4.97, 36.98], [-8.15, 3.23, 36.66], [-8.18, 4.38, 35.36], [-0.43, 2.64, 35.05], [-0.48, 4.94, 34.71], [-8.13, 2.04, 33.41], [-8.17, 4.36, 33.08], [-0.41, 2.6, 32.76], [-0.4, 3.78, 31.43], [-8.11, 1.95, 31.21], [-8.11, 4.4, 30.8]], "largest_force_eV_per_A": 0.033}, "notes_on_the_results": {"warnings": ["The slab of RuAl₂ carries a field, by which its levels are put 0.32 eV lower at the interface than in its middle. The values are less sure for that.", "Alone, the slab of RuAl₂ has states deep in its gap, as a face that isn't fully reconstructed does. Its bare levels, the dipole and the work may therefore be far from a real surface's, and so may the line-up where the crystals hardly bond."]}, "run_times": ["structure search with the learned potential PET-MAD and D3 (240 atoms): 323 s on 16 vCPUs (AMD EPYC).", "r²SCAN+rVV10 potentials and edges of a bulk crystal in our DFT code (6 atoms): 6 s on 16 vCPUs (AMD EPYC).", "HSE06 band edges of a bulk crystal in our DFT code (6 atoms): 12 s on 16 vCPUs (Intel Xeon).", "r²SCAN+rVV10 relaxation of a slab in our DFT code, 3 runs (108 to 240 atoms): 65 to 444 s each on 16 vCPUs (AMD EPYC).", "r²SCAN+rVV10 single point of a slab in our DFT code (240 atoms): 462 s on 60 vCPUs (Intel Xeon).", "r²SCAN+rVV10 single point of a slab in our DFT code, 2 runs (108 to 132 atoms): 42 to 87 s each on 16 vCPUs (AMD EPYC, Intel Xeon)."]}